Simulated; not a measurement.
{"material": "P-3m1 SrMg₂As₂(10-11) on I222 Ag₂BaSnS₄(010)", "family": "junctions of semiconductors and insulators", "design": {"substrate": "Ag2BaSnS4", "film": "SrMg2As2", "fit": 1}, "method": "One abrupt interface between two stoichiometric slabs in vacuum, at 0 K, with the film strained to the substrate. Indices are on the axes of each space group's standard setting. Each crystal was relaxed beforehand in r²SCAN+rVV10 in VASP. The learned potential PET-MAD ranked its faces and endings, and with D3 chose the arrangement, and but for magnetic metals and some other magnets set the film's thinning and inner displacements and each slab's far face, which DFT holds as they are. r²SCAN+rVV10 in our DFT code (PAW, 480 eV, dipole correction) relaxed up to 6 Å on each side of the interface, and the same atoms of each slab alone, for up to three pairs of endings. The values are those of the pair with the highest work of separation less the cost of its two cuts, which is the potential's less what the bare slabs gain in DFT. Band edges are those of the unstrained bulk crystals in HSE06, plus any spin–orbit shift from r²SCAN in VASP, lined up by the atoms' potentials in each slab's middle, and followed to the interface along any field there.", "check_against_measurements": {"summary": "The valence offsets were compared with published measurements on 103 pairs, whatever face was measured, and the conduction offsets on 40, many of them derived from measured gaps. They were 0.91 and 0.93 eV off (root mean square). Half of the valence offsets were within 0.38 eV, but 19 missed by over 1 eV, and the worst by 3.9 eV. Sorted afterwards, those with a face that is said to be made neutral by a partly filled plane, or with a warning of a field, did no better than predicting no change, and those with a gap of over 6 eV were about 1.2 eV off. The work and the dipole are unchecked. About a fifth of the library was added after this comparison: most of its magnets, ordered alloys and semimetals, every crystal of over 24 atoms, and those with Pr, Nd or a noble gas.", "properties": {"valence offset": {"bar": "missed, with a mean error in a change of 0.92 eV, against a bar of 0.35 and 1.76 for predicting no change", "least_change_taken_as_resolved": "0.95 eV"}, "conduction offset": {"bar": "missed, with a mean error in a change of 0.70 eV, against a bar of 0.35 and 1.42 for predicting no change", "least_change_taken_as_resolved": "0.95 eV"}}}, "warnings": ["Nothing tests how far the two crystals would react in time, or whether this interface could be grown. Other faces, endings or oxygen contents can give very different values."], "caution": "Some of these results are doubtful; see the notes after them.", "substrate": {"formula": "Ag2BaSnS4", "space_group": "I222", "lattice_lengths_A": [6.845, 7.15, 8.089], "face": "(010)", "cells_in_the_ending": 1, "outer_planes_before_relaxing": "S₂, Ag₂BaSn at 1.4 Å, S₂ at 2.8 Å", "on_the_relaxed_bare_face": "each element's outermost atom lies at a depth of 0.0 Å for S, 1.3 Å for Sn, 1.4 Å for Ag and 1.5 Å for Ba", "hse06_gap_eV": 1.32, "r2scan_rvv10_gap_without_spin_orbit_coupling_eV": 0.72, "spin_orbit_coupling_included": true, "bare_ionisation_energy_eV": 5.39, "bare_electron_affinity_eV": 4.07}, "film": {"formula": "SrMg2As2", "space_group": "P-3m1", "lattice_lengths_A": [4.402, 4.402, 7.389], "face": "(10-11)", "cells_in_the_ending": 1, "outer_planes_before_relaxing": "Mg, SrAs at 0.9 Å, As at 1.2 Å, Mg at 2.0 Å", "on_the_relaxed_bare_face": "each element's outermost atom lies at a depth of 0.0 Å for Mg, 0.4 Å for As and 0.6 Å for Sr", "note": "The lattice lengths are the unstrained crystal's, and the bare levels the strained film's.", "hse06_gap_eV": 1.86, "r2scan_rvv10_gap_without_spin_orbit_coupling_eV": 1.7, "spin_orbit_coupling_included": true, "bare_ionisation_energy_eV": 4.05, "bare_electron_affinity_eV": 2.19}, "fit": "3 cells of SrMg₂As₂(10-11) on 2 of Ag₂BaSnS₄(010), with [01-1-1] along [10-1], in 110.7 Å² and 202 atoms; the film is strained by +3.7% and −2.7% in the plane and −0.1% along its normal", "values": {"valence_offset_eV": 0.98, "conduction_offset_eV": 1.52, "work_of_separation_J_per_m2": 0.4, "shortest_distance_across_A": 2.55, "interface_dipole_eV": -0.36, "alignment": "staggered (type II), with the lower conduction edge in Ag₂BaSnS₄ and the higher valence edge in SrMg₂As₂"}, "standard_errors": {"valence_offset_eV": 0.2, "conduction_offset_eV": 0.2, "interface_dipole_eV": 0.2}, "definitions": {"valence_offset_eV": "The film's valence edge less the substrate's.", "conduction_offset_eV": "The film's conduction edge less the substrate's.", "work_of_separation_J_per_m2": "The energy to part the interface into two relaxed slabs, with the film still strained.", "shortest_distance_across_A": "The shortest distance between an atom of the substrate and one of the film.", "interface_dipole_eV": "How far joining raises the film's levels against the substrate's, from where a common vacuum level puts them.", "standard_errors": "Rough allowances for tied endings, a field in a slab, charge in r²SCAN's bands or a semimetal's gap on the k-mesh. They aren't statistical, and leave out the method's own error."}, "search": ["the learned potential PET-MAD, with D3's dispersion, relaxed 32 placings, and has a work of separation of 0.45 J/m² for this one", "Ag₂BaSnS₄ ends, before relaxing and in one cell of its face, in S₂, Ag₂BaSn at 1.4 Å, S₂ at 2.8 Å", "SrMg₂As₂ ends, before relaxing and in one cell of its face, in Mg, SrAs at 0.9 Å, As at 1.2 Å, Mg at 2.0 Å"], "other_endings": [], "bonding": "shortest distance across 2.55 Å (Mg–S, the film's atom first); contacts within 1.17 times their covalent radii and 0.7 Å of both atoms' shortest: Mg–S 1.8 per nm² at 2.55–2.62 Å, Sr–S 1.8 per nm² at 3.10–3.11 Å, As–Ba 0.9 per nm² at 3.86 Å", "structure": {"cell_A": [[6.845, 8.089, 0.0], [-6.845, 8.089, 0.0], [0.0, 0.0, 60.48]], "symbols": "S S Ag Ag Ba Sn S S S S Ag Ag Ba Sn S S S S Ag Ag Ba Sn S S S S Ag Ag Ba Sn S S S S Ag Ag Ba Sn S S S S Ag Ag Ba Sn S S S S Ag Ag Ba Sn S S S S Ag Ag Ba Sn S S S S Ag Ag Ba Sn S S S S Ag Ag Ba Sn S S S S Ag Ag Ba Sn S S S S Ag Ag Ba Sn S S S S Ag Ag Ba Sn S S S S Ag Ag Ba Sn S S Mg As Sr As Mg Mg As Sr As Mg Mg As Sr As Mg Mg As Sr As Mg Mg As Sr As Mg Mg As Sr As Mg Mg As Sr As Mg Mg As Sr As Mg Mg As Sr As Mg Mg As Sr As Mg Mg As Sr As Mg Mg As Sr As Mg Mg As Sr As Mg Mg As Sr As Mg Mg As Sr As Mg Mg As Sr As Mg Mg As Sr As Mg Mg As Sr As Mg", "substrate_atoms": 112, "positions_from_the_learned_potential_A": [[-2.1, 10.58, 7.79], [2.1, 5.6, 7.79], [0.14, 5.5, 9.2], [-0.13, 2.59, 9.19], [3.42, 8.09, 9.32], [-3.42, 12.14, 9.04], [1.96, 2.68, 10.45], [-1.95, 13.5, 10.45], [1.41, 6.71, 11.45], [-1.41, 9.48, 11.45], [-3.45, 9.61, 12.8], [3.45, 6.56, 12.79], [0.0, 4.05, 12.77], [-0.0, 0.0, 12.82], [5.45, 6.71, 14.2], [-5.45, 9.47, 14.2], [-2.03, 10.76, 15.0], [2.03, 5.42, 15.0], [-0.0, 5.57, 16.39], [-0.0, 2.52, 16.39], [-3.42, 8.09, 16.39], [-3.42, 12.13, 16.39], [2.03, 2.67, 17.78], [-2.03, 13.51, 17.78], [1.39, 6.71, 18.57], [-1.39, 9.47, 18.57], [-3.42, 9.61, 19.96], [3.42, 6.57, 19.96], [0.0, 4.04, 19.96], [0.0, 0.0, 19.96], [5.45, 6.71, 21.35], [-5.45, 9.47, 21.35], [-2.03, 10.76, 22.15], [2.03, 5.42, 22.15], [-0.0, 5.57, 23.54], [-0.0, 2.52, 23.54], [-3.42, 8.09, 23.54], [-3.42, 12.13, 23.54], [2.03, 2.67, 24.93], [-2.03, 13.51, 24.93], [1.39, 6.71, 25.72], [-1.39, 9.47, 25.72], [-3.42, 9.59, 27.09], [3.49, 6.56, 27.04], [-0.01, 4.04, 27.05], [-6.83, 8.1, 27.11], [5.5, 6.68, 28.51], [-5.42, 9.49, 28.49], [-1.88, 10.7, 29.67], [2.08, 5.32, 29.29], [0.07, 5.51, 30.58], [-0.0, 2.54, 30.65], [-3.48, 8.09, 30.7], [3.35, 3.98, 30.87], [1.91, 2.47, 32.09], [4.57, 5.62, 32.14], [-2.1, 2.49, 7.79], [2.1, 13.69, 7.79], [0.14, 13.59, 9.2], [-0.13, 10.68, 9.19], [-3.42, 8.09, 9.32], [-3.42, 4.05, 9.04], [1.96, 10.77, 10.45], [-1.95, 5.41, 10.45], [-5.44, 6.71, 11.45], [5.44, 9.48, 11.45], [3.4, 9.61, 12.8], [-3.39, 6.56, 12.79], [0.0, 12.14, 12.77], [-0.0, 8.09, 12.82], [-1.39, 6.71, 14.2], [1.39, 9.47, 14.2], [-2.03, 2.67, 15.0], [2.03, 13.51, 15.0], [-0.0, 13.66, 16.39], [0.0, 10.61, 16.39], [3.42, 8.09, 16.39], [3.42, 12.13, 16.39], [2.03, 10.76, 17.78], [-2.03, 5.42, 17.78], [-5.45, 6.71, 18.57], [5.45, 9.47, 18.57], [3.42, 9.61, 19.96], [-3.42, 6.57, 19.96], [0.0, 12.13, 19.96], [0.0, 8.09, 19.96], [-1.39, 6.71, 21.35], [1.39, 9.47, 21.35], [-2.03, 2.67, 22.15], [2.03, 13.51, 22.15], [-0.0, 13.66, 23.54], [-0.0, 10.61, 23.54], [3.42, 8.09, 23.54], [3.42, 12.13, 23.54], [2.03, 10.76, 24.93], [-2.03, 5.42, 24.93], [-5.45, 6.71, 25.72], [5.45, 9.47, 25.72], [3.37, 9.59, 27.05], [-3.42, 6.59, 27.07], [-0.0, 12.13, 27.12], [-0.02, 8.07, 27.1], [-1.44, 6.7, 28.48], [1.36, 9.48, 28.49], [-2.03, 2.7, 29.36], [1.89, 13.49, 29.68], [-0.16, 13.57, 30.96], [0.23, 10.64, 30.88], [3.42, 8.06, 30.46], [-3.36, 4.02, 30.89], [2.29, 10.47, 32.18], [-1.9, 5.67, 31.91], [1.04, 5.78, 52.69], [-1.24, 4.52, 52.33], [1.04, 2.25, 52.06], [1.04, 8.18, 51.8], [-1.24, 6.96, 50.99], [-1.25, 4.09, 49.68], [1.04, 2.81, 48.95], [1.04, 8.67, 48.66], [-1.25, 6.44, 48.39], [1.04, 5.18, 47.69], [1.04, 2.36, 46.28], [1.04, 9.19, 45.54], [-1.25, 6.96, 45.29], [1.04, 4.74, 45.05], [-1.25, 3.48, 44.31], [1.04, 8.75, 42.9], [-1.25, 7.49, 42.16], [1.04, 5.26, 41.91], [-1.25, 3.04, 41.67], [-1.25, 9.87, 40.93], [-1.25, 7.05, 39.52], [1.03, 5.79, 38.83], [-1.25, 3.55, 38.54], [-1.24, 9.4, 38.26], [1.05, 8.12, 37.48], [1.03, 5.26, 36.2], [-1.25, 3.98, 35.5], [-1.23, 9.94, 35.12], [1.04, 7.61, 34.77], [-1.27, 6.26, 34.29], [-1.24, 13.87, 52.69], [3.32, 4.52, 52.33], [-1.24, 10.34, 52.06], [5.6, 8.18, 51.8], [3.32, 6.96, 50.99], [3.32, 4.09, 49.68], [-1.25, 10.9, 48.95], [5.6, 8.67, 48.66], [3.32, 6.44, 48.39], [-1.25, 13.27, 47.69], [-1.25, 10.45, 46.28], [5.6, 9.19, 45.54], [3.32, 6.96, 45.29], [-1.25, 12.83, 45.05], [-3.53, 11.57, 44.31], [5.6, 8.75, 42.9], [3.32, 7.49, 42.16], [-1.25, 13.35, 41.91], [-3.53, 11.13, 41.67], [3.32, 9.87, 40.93], [3.32, 7.05, 39.52], [-1.25, 13.89, 38.86], [-3.54, 11.64, 38.56], [3.3, 9.41, 38.27], [5.61, 8.17, 37.53], [-1.27, 13.36, 36.27], [3.34, 4.02, 35.54], [3.28, 9.96, 35.05], [5.59, 7.73, 34.91], [3.4, 6.3, 34.35], [-3.52, 5.78, 52.69], [1.04, 12.61, 52.33], [3.32, 10.34, 52.06], [-3.52, 8.18, 51.8], [-5.81, 6.96, 50.99], [1.04, 12.18, 49.68], [3.32, 10.9, 48.95], [-3.53, 8.67, 48.66], [1.04, 14.53, 48.39], [-3.53, 5.18, 47.69], [3.32, 10.45, 46.28], [-3.53, 9.19, 45.54], [-5.81, 6.96, 45.29], [-3.53, 4.74, 45.05], [1.04, 11.57, 44.31], [-3.53, 8.75, 42.9], [-5.81, 7.49, 42.16], [-3.53, 5.26, 41.91], [1.04, 11.13, 41.67], [1.04, 1.78, 40.93], [-5.81, 7.05, 39.52], [-3.53, 5.79, 38.83], [1.03, 11.65, 38.54], [1.04, 1.33, 38.28], [-3.54, 8.15, 37.5], [-3.5, 5.25, 36.21], [1.0, 12.16, 35.48], [1.06, 1.93, 35.0], [-3.52, 7.67, 34.84], [1.0, 14.54, 34.56]], "relaxed_positions_A": [[-2.1, 10.58, 7.79], [2.1, 5.6, 7.79], [0.14, 5.5, 9.2], [-0.13, 2.59, 9.19], [3.42, 8.09, 9.32], [-3.42, 12.14, 9.04], [1.96, 2.68, 10.45], [-1.95, 13.5, 10.45], [1.41, 6.71, 11.45], [-1.41, 9.48, 11.45], [-3.45, 9.61, 12.8], [3.45, 6.56, 12.79], [0.0, 4.05, 12.77], [-0.0, 0.0, 12.82], [5.45, 6.71, 14.2], [-5.45, 9.47, 14.2], [-2.03, 10.76, 15.0], [2.03, 5.42, 15.0], [0.0, 5.57, 16.39], [0.0, 2.52, 16.39], [-3.42, 8.09, 16.39], [-3.42, 12.13, 16.39], [2.03, 2.67, 17.78], [-2.03, 13.51, 17.78], [1.39, 6.71, 18.57], [-1.39, 9.47, 18.57], [-3.42, 9.61, 19.96], [3.42, 6.57, 19.96], [0.0, 4.04, 19.96], [0.0, 0.0, 19.96], [5.45, 6.71, 21.35], [-5.45, 9.47, 21.35], [-2.03, 10.76, 22.15], [2.03, 5.42, 22.15], [0.0, 5.57, 23.54], [0.0, 2.52, 23.54], [-3.42, 8.09, 23.54], [-3.42, 12.13, 23.54], [2.03, 2.67, 24.93], [-2.03, 13.51, 24.93], [1.39, 6.71, 25.72], [-1.39, 9.47, 25.72], [-3.38, 9.58, 27.14], [3.45, 6.56, 27.08], [-0.01, 4.04, 27.09], [-6.83, 8.1, 27.12], [5.48, 6.7, 28.49], [-5.41, 9.47, 28.49], [-1.89, 10.64, 29.68], [2.12, 5.31, 29.28], [0.1, 5.48, 30.54], [-0.02, 2.54, 30.63], [-3.51, 8.07, 30.86], [3.37, 3.97, 30.88], [1.88, 2.51, 32.09], [4.61, 5.57, 32.17], [-2.1, 2.49, 7.79], [2.1, 13.69, 7.79], [0.14, 13.59, 9.2], [-0.13, 10.68, 9.19], [-3.42, 8.09, 9.32], [-3.42, 4.05, 9.04], [1.96, 10.77, 10.45], [-1.95, 5.41, 10.45], [-5.44, 6.71, 11.45], [5.44, 9.48, 11.45], [3.4, 9.61, 12.8], [-3.39, 6.56, 12.79], [0.0, 12.14, 12.77], [-0.0, 8.09, 12.82], [-1.39, 6.71, 14.2], [1.39, 9.47, 14.2], [-2.03, 2.67, 15.0], [2.03, 13.51, 15.0], [0.0, 13.66, 16.39], [0.0, 10.61, 16.39], [3.42, 8.09, 16.39], [3.42, 12.13, 16.39], [2.03, 10.76, 17.78], [-2.03, 5.42, 17.78], [-5.45, 6.71, 18.57], [5.45, 9.47, 18.57], [3.42, 9.61, 19.96], [-3.42, 6.57, 19.96], [0.0, 12.13, 19.96], [0.0, 8.09, 19.96], [-1.39, 6.71, 21.35], [1.39, 9.47, 21.35], [-2.03, 2.67, 22.15], [2.03, 13.51, 22.15], [0.0, 13.66, 23.54], [0.0, 10.61, 23.54], [3.42, 8.09, 23.54], [3.42, 12.13, 23.54], [2.03, 10.76, 24.93], [-2.03, 5.42, 24.93], [-5.45, 6.71, 25.72], [5.45, 9.47, 25.72], [3.4, 9.59, 27.08], [-3.46, 6.59, 27.12], [-0.01, 12.12, 27.19], [-0.02, 8.07, 27.11], [-1.45, 6.71, 28.48], [1.38, 9.45, 28.49], [-2.04, 2.68, 29.33], [1.88, 13.5, 29.65], [-0.12, 13.56, 30.99], [0.19, 10.63, 30.93], [3.43, 8.05, 30.58], [-3.37, 4.02, 30.87], [2.27, 10.5, 32.18], [-1.87, 5.62, 31.88], [1.03, 5.79, 52.64], [-1.25, 4.53, 52.28], [1.03, 2.26, 52.01], [1.03, 8.19, 51.74], [-1.25, 6.97, 50.94], [-1.25, 4.1, 49.62], [1.03, 2.82, 48.9], [1.03, 8.67, 48.61], [-1.25, 6.45, 48.33], [1.03, 5.19, 47.64], [1.03, 2.37, 46.23], [1.03, 9.2, 45.48], [-1.25, 6.97, 45.24], [1.03, 4.75, 45.0], [-1.25, 3.49, 44.25], [1.03, 8.75, 42.85], [-1.25, 7.49, 42.1], [1.03, 5.27, 41.86], [-1.25, 3.05, 41.61], [-1.25, 9.88, 40.87], [-1.25, 7.05, 39.46], [1.03, 5.81, 38.75], [-1.25, 3.56, 38.5], [-1.24, 9.41, 38.18], [1.04, 8.13, 37.43], [1.03, 5.27, 36.14], [-1.25, 4.01, 35.44], [-1.23, 9.98, 35.1], [1.04, 7.64, 34.66], [-1.26, 6.29, 34.27], [-1.25, 13.88, 52.64], [3.32, 4.53, 52.28], [-1.25, 10.35, 52.01], [5.6, 8.19, 51.74], [3.32, 6.97, 50.94], [3.31, 4.1, 49.62], [-1.25, 10.91, 48.9], [5.59, 8.67, 48.61], [3.31, 6.45, 48.33], [-1.25, 13.28, 47.64], [-1.25, 10.46, 46.23], [5.59, 9.2, 45.48], [3.31, 6.97, 45.24], [-1.25, 12.84, 45.0], [-3.53, 11.58, 44.25], [5.59, 8.75, 42.85], [3.31, 7.49, 42.1], [-1.25, 13.36, 41.86], [-3.53, 11.14, 41.61], [3.31, 9.88, 40.87], [3.31, 7.05, 39.46], [-1.25, 13.91, 38.77], [-3.54, 11.65, 38.52], [3.3, 9.41, 38.2], [5.6, 8.18, 37.48], [-1.27, 13.38, 36.19], [3.33, 4.03, 35.48], [3.3, 9.98, 35.06], [5.59, 7.75, 34.79], [3.37, 6.33, 34.35], [-3.53, 5.79, 52.64], [1.03, 12.62, 52.28], [3.32, 10.35, 52.01], [-3.53, 8.19, 51.74], [-5.81, 6.97, 50.94], [1.03, 12.19, 49.62], [3.31, 10.91, 48.9], [-3.53, 8.67, 48.61], [1.03, 14.54, 48.33], [-3.53, 5.19, 47.64], [3.31, 10.46, 46.23], [-3.53, 9.2, 45.48], [-5.82, 6.97, 45.24], [-3.53, 4.75, 45.0], [1.03, 11.58, 44.25], [-3.53, 8.75, 42.85], [-5.82, 7.49, 42.1], [-3.53, 5.27, 41.86], [1.03, 11.14, 41.61], [1.03, 1.79, 40.87], [-5.82, 7.05, 39.46], [-3.53, 5.82, 38.74], [1.03, 11.66, 38.49], [1.04, 1.33, 38.2], [-3.55, 8.16, 37.44], [-3.51, 5.28, 36.14], [1.0, 12.18, 35.4], [1.05, 1.94, 35.02], [-3.52, 7.7, 34.7], [1.0, 14.55, 34.47]], "largest_force_eV_per_A": 0.019}, "notes_on_the_results": {"warnings": ["In r²SCAN's narrower gaps the two crystals' bands overlap, so charge that passes between them may make the offsets too small."]}, "run_times": ["structure search with the learned potential PET-MAD and D3 (202 atoms): 330 s on 16 vCPUs (AMD EPYC).", "r²SCAN+rVV10 potentials and edges of a bulk crystal in our DFT code, 2 runs (5 to 8 atoms): 5 to 7 s each on 16 vCPUs (AMD EPYC).", "HSE06 band edges of a bulk crystal in our DFT code, 2 runs (5 to 8 atoms): 9 to 12 s each on 16 vCPUs (AMD EPYC).", "r²SCAN+rVV10 relaxation of a slab in our DFT code, 3 runs (90 to 202 atoms): 73 to 849 s each on 16 vCPUs (Intel Xeon).", "r²SCAN+rVV10 single point of a slab in our DFT code, 3 runs (90 to 202 atoms): 68 to 250 s each on 16 vCPUs (Intel Xeon)."]}